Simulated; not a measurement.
{"series": "On bare α-MoO₃(010), a compound of C hands one Cl to one Mo atom, while the rest of it bonds to an O atom", "what_changes": "the ligands that stay", "about": "These values are gathered from the members' own records, and the series may have further members that aren't given here. A pair of members is compared in the methods that have both. The methods disagree on it if two put it in opposite orders, each by more than any stated margin, and it's otherwise too close to tell if one is within that margin. Signs are counted likewise. A percentage is null where the mean size is within the margin. Agreement between methods doesn't show that they're right.", "quantities": [{"quantity": "the barrier from the lowest earlier minimum on the surface to the saddle, in eV", "methods_and_checks": ["A model of a step in thermal atomic layer etching. Materials and reagents are varied systematically, so this pair needn't be a known or workable etch. A star marks what is bound to the surface. Each gas is the one written molecule, though some would condense or form dimers, as those of Al and Ga do strongly. Plane-wave PAW DFT on slabs in the DFT code, with no zero-point terms. A learned potential proposed the structures, r²SCAN+rVV10 converged them, and any other method is a single point on those. This sort of step hasn't been checked against measurements on surfaces. RPBE has no dispersion term, so can put a state that dispersion binds, as it does a large adsorbed molecule, far too high. The methods' agreement is therefore also counted without it. A search with twice the effort and another seed led DFT to a highest saddle or a product over 0.1 eV lower in 8 of 28 repeated cases (by up to 1.19 eV), and to another sort of outcome in 3. On bare oxides alone, it found a lower one in 4 of 7. Products in which the halogen has also taken the site of one of the surface's O weren't sought, so the series leave out the few that turned up. "], "members": [{"member": "CCl₄", "note": "O* + CCl₄ → O–CCl₃* + Cl*. C goes to a terminal O that isn't bonded to that Mo atom. No path was found."}, {"member": "CH₃COCl", "note": "O* + CH₃COCl → O–CO(CH₃)* + Cl*. C goes to a terminal O of the same Mo atom. HSE06-D3(BJ) is less sure here. Its own record lists a doubt.", "r²SCAN+rVV10": 1.29, "HSE06-D3(BJ)": 1.49, "rev-vdW-DF2": 1.25, "RPBE": 1.72, "ωB97M-V": 1.61}, {"member": "COCl₂", "note": "O* + COCl₂ → O–COCl* + Cl*. C goes to a terminal O of the same Mo atom. HSE06-D3(BJ) is less sure here. Its own record lists a doubt.", "r²SCAN+rVV10": 1.71, "HSE06-D3(BJ)": 2.0, "rev-vdW-DF2": 1.66, "RPBE": 2.16, "ωB97M-V": 2.09}], "agreement": {"margin": 0.03, "all methods but RPBE": {"on_each_member's_sign": {"agree": 2, "disagree": 0}, "on_each_pair's_order": {"agree": 1, "disagree": 0}}, "all methods": {"on_each_member's_sign": {"agree": 2, "disagree": 0}, "on_each_pair's_order": {"agree": 1, "disagree": 0}}, "HSE06-D3(BJ) against r²SCAN+rVV10": {"on_each_member's_sign": {"agree": 2, "disagree": 0}, "on_each_pair's_order": {"agree": 1, "disagree": 0}, "mean_difference": 0.245, "mean_absolute_difference_as_percent_of_the_mean_size": 16.3, "mean_absolute_difference_in_changes_between_members_as_percent_of_their_mean_size": 21.4}, "rev-vdW-DF2 against r²SCAN+rVV10": {"on_each_member's_sign": {"agree": 2, "disagree": 0}, "on_each_pair's_order": {"agree": 1, "disagree": 0}, "mean_difference": -0.045, "mean_absolute_difference_as_percent_of_the_mean_size": 3.0, "mean_absolute_difference_in_changes_between_members_as_percent_of_their_mean_size": 2.4}, "ωB97M-V against r²SCAN+rVV10": {"on_each_member's_sign": {"agree": 2, "disagree": 0}, "on_each_pair's_order": {"agree": 1, "disagree": 0}, "mean_difference": 0.35, "mean_absolute_difference_as_percent_of_the_mean_size": 23.3, "mean_absolute_difference_in_changes_between_members_as_percent_of_their_mean_size": 14.3}, "RPBE against r²SCAN+rVV10": {"on_each_member's_sign": {"agree": 2, "disagree": 0}, "on_each_pair's_order": {"agree": 1, "disagree": 0}, "mean_difference": 0.44, "mean_absolute_difference_as_percent_of_the_mean_size": 29.3, "mean_absolute_difference_in_changes_between_members_as_percent_of_their_mean_size": 4.8}}}, {"quantity": "the largest rise on the whole way from the reactants to the products, any desorption included, in eV", "methods_and_checks": ["A model of a step in thermal atomic layer etching. Materials and reagents are varied systematically, so this pair needn't be a known or workable etch. A star marks what is bound to the surface. Each gas is the one written molecule, though some would condense or form dimers, as those of Al and Ga do strongly. Plane-wave PAW DFT on slabs in the DFT code, with no zero-point terms. A learned potential proposed the structures, r²SCAN+rVV10 converged them, and any other method is a single point on those. This sort of step hasn't been checked against measurements on surfaces. RPBE has no dispersion term, so can put a state that dispersion binds, as it does a large adsorbed molecule, far too high. The methods' agreement is therefore also counted without it. A search with twice the effort and another seed led DFT to a highest saddle or a product over 0.1 eV lower in 8 of 28 repeated cases (by up to 1.19 eV), and to another sort of outcome in 3. On bare oxides alone, it found a lower one in 4 of 7. Products in which the halogen has also taken the site of one of the surface's O weren't sought, so the series leave out the few that turned up. "], "members": [{"member": "CCl₄", "note": "O* + CCl₄ → O–CCl₃* + Cl*. C goes to a terminal O that isn't bonded to that Mo atom. No path was found."}, {"member": "CH₃COCl", "note": "O* + CH₃COCl → O–CO(CH₃)* + Cl*. C goes to a terminal O of the same Mo atom. HSE06-D3(BJ) is less sure here. Its own record lists a doubt.", "r²SCAN+rVV10": 1.29, "HSE06-D3(BJ)": 1.49, "rev-vdW-DF2": 1.25, "RPBE": 2.01, "ωB97M-V": 1.61}, {"member": "COCl₂", "note": "O* + COCl₂ → O–COCl* + Cl*. C goes to a terminal O of the same Mo atom. HSE06-D3(BJ) is less sure here. Its own record lists a doubt.", "r²SCAN+rVV10": 1.71, "HSE06-D3(BJ)": 2.0, "rev-vdW-DF2": 1.66, "RPBE": 2.47, "ωB97M-V": 2.09}], "agreement": {"margin": 0.03, "all methods but RPBE": {"on_each_member's_sign": {"agree": 2, "disagree": 0}, "on_each_pair's_order": {"agree": 1, "disagree": 0}}, "all methods": {"on_each_member's_sign": {"agree": 2, "disagree": 0}, "on_each_pair's_order": {"agree": 1, "disagree": 0}}, "HSE06-D3(BJ) against r²SCAN+rVV10": {"on_each_member's_sign": {"agree": 2, "disagree": 0}, "on_each_pair's_order": {"agree": 1, "disagree": 0}, "mean_difference": 0.245, "mean_absolute_difference_as_percent_of_the_mean_size": 16.3, "mean_absolute_difference_in_changes_between_members_as_percent_of_their_mean_size": 21.4}, "rev-vdW-DF2 against r²SCAN+rVV10": {"on_each_member's_sign": {"agree": 2, "disagree": 0}, "on_each_pair's_order": {"agree": 1, "disagree": 0}, "mean_difference": -0.045, "mean_absolute_difference_as_percent_of_the_mean_size": 3.0, "mean_absolute_difference_in_changes_between_members_as_percent_of_their_mean_size": 2.4}, "ωB97M-V against r²SCAN+rVV10": {"on_each_member's_sign": {"agree": 2, "disagree": 0}, "on_each_pair's_order": {"agree": 1, "disagree": 0}, "mean_difference": 0.35, "mean_absolute_difference_as_percent_of_the_mean_size": 23.3, "mean_absolute_difference_in_changes_between_members_as_percent_of_their_mean_size": 14.3}, "RPBE against r²SCAN+rVV10": {"on_each_member's_sign": {"agree": 2, "disagree": 0}, "on_each_pair's_order": {"agree": 1, "disagree": 0}, "mean_difference": 0.74, "mean_absolute_difference_as_percent_of_the_mean_size": 49.3, "mean_absolute_difference_in_changes_between_members_as_percent_of_their_mean_size": 9.5}}}, {"quantity": "the saddle's energy from the gas, in eV", "methods_and_checks": ["A model of a step in thermal atomic layer etching. Materials and reagents are varied systematically, so this pair needn't be a known or workable etch. A star marks what is bound to the surface. Each gas is the one written molecule, though some would condense or form dimers, as those of Al and Ga do strongly. Plane-wave PAW DFT on slabs in the DFT code, with no zero-point terms. A learned potential proposed the structures, r²SCAN+rVV10 converged them, and any other method is a single point on those. This sort of step hasn't been checked against measurements on surfaces. RPBE has no dispersion term, so can put a state that dispersion binds, as it does a large adsorbed molecule, far too high. The methods' agreement is therefore also counted without it. A search with twice the effort and another seed led DFT to a highest saddle or a product over 0.1 eV lower in 8 of 28 repeated cases (by up to 1.19 eV), and to another sort of outcome in 3. On bare oxides alone, it found a lower one in 4 of 7. Products in which the halogen has also taken the site of one of the surface's O weren't sought, so the series leave out the few that turned up. "], "members": [{"member": "CCl₄", "note": "O* + CCl₄ → O–CCl₃* + Cl*. C goes to a terminal O that isn't bonded to that Mo atom. No path was found."}, {"member": "CH₃COCl", "note": "O* + CH₃COCl → O–CO(CH₃)* + Cl*. C goes to a terminal O of the same Mo atom. HSE06-D3(BJ) is less sure here. Its own record lists a doubt.", "r²SCAN+rVV10": 0.88, "HSE06-D3(BJ)": 1.14, "rev-vdW-DF2": 0.96, "RPBE": 2.01, "ωB97M-V": 1.2}, {"member": "COCl₂", "note": "O* + COCl₂ → O–COCl* + Cl*. C goes to a terminal O of the same Mo atom. HSE06-D3(BJ) is less sure here. Its own record lists a doubt.", "r²SCAN+rVV10": 1.35, "HSE06-D3(BJ)": 1.69, "rev-vdW-DF2": 1.41, "RPBE": 2.47, "ωB97M-V": 1.72}], "agreement": {"margin": 0.03, "all methods but RPBE": {"on_each_member's_sign": {"agree": 2, "disagree": 0}, "on_each_pair's_order": {"agree": 1, "disagree": 0}}, "all methods": {"on_each_member's_sign": {"agree": 2, "disagree": 0}, "on_each_pair's_order": {"agree": 1, "disagree": 0}}, "HSE06-D3(BJ) against r²SCAN+rVV10": {"on_each_member's_sign": {"agree": 2, "disagree": 0}, "on_each_pair's_order": {"agree": 1, "disagree": 0}, "mean_difference": 0.3, "mean_absolute_difference_as_percent_of_the_mean_size": 26.9, "mean_absolute_difference_in_changes_between_members_as_percent_of_their_mean_size": 17.0}, "rev-vdW-DF2 against r²SCAN+rVV10": {"on_each_member's_sign": {"agree": 2, "disagree": 0}, "on_each_pair's_order": {"agree": 1, "disagree": 0}, "mean_difference": 0.07, "mean_absolute_difference_as_percent_of_the_mean_size": 6.3, "mean_absolute_difference_in_changes_between_members_as_percent_of_their_mean_size": 4.3}, "ωB97M-V against r²SCAN+rVV10": {"on_each_member's_sign": {"agree": 2, "disagree": 0}, "on_each_pair's_order": {"agree": 1, "disagree": 0}, "mean_difference": 0.345, "mean_absolute_difference_as_percent_of_the_mean_size": 30.9, "mean_absolute_difference_in_changes_between_members_as_percent_of_their_mean_size": 10.6}, "RPBE against r²SCAN+rVV10": {"on_each_member's_sign": {"agree": 2, "disagree": 0}, "on_each_pair's_order": {"agree": 1, "disagree": 0}, "mean_difference": 1.12, "mean_absolute_difference_as_percent_of_the_mean_size": 100.9, "mean_absolute_difference_in_changes_between_members_as_percent_of_their_mean_size": 2.1}}}, {"quantity": "the adsorption energy, in eV", "methods_and_checks": ["A model of a step in thermal atomic layer etching. Materials and reagents are varied systematically, so this pair needn't be a known or workable etch. A star marks what is bound to the surface. Each gas is the one written molecule, though some would condense or form dimers, as those of Al and Ga do strongly. Plane-wave PAW DFT on slabs in the DFT code, with no zero-point terms. A learned potential proposed the structures, r²SCAN+rVV10 converged them, and any other method is a single point on those. This sort of step hasn't been checked against measurements on surfaces. RPBE has no dispersion term, so can put a state that dispersion binds, as it does a large adsorbed molecule, far too high. The methods' agreement is therefore also counted without it. A search with twice the effort and another seed led DFT to a highest saddle or a product over 0.1 eV lower in 8 of 28 repeated cases (by up to 1.19 eV), and to another sort of outcome in 3. On bare oxides alone, it found a lower one in 4 of 7. Products in which the halogen has also taken the site of one of the surface's O weren't sought, so the series leave out the few that turned up. "], "members": [{"member": "CCl₄", "note": "O* + CCl₄ → O–CCl₃* + Cl*. HSE06-D3(BJ) is less sure here. Its own record lists a doubt.", "r²SCAN+rVV10": -0.29, "HSE06-D3(BJ)": -0.33, "rev-vdW-DF2": -0.22, "RPBE": 0.21, "ωB97M-V": -0.3}, {"member": "CH₃COCl", "note": "O* + CH₃COCl → O–CO(CH₃)* + Cl*. HSE06-D3(BJ) is less sure here. Its own record lists a doubt.", "r²SCAN+rVV10": -0.41, "HSE06-D3(BJ)": -0.35, "rev-vdW-DF2": -0.29, "RPBE": 0.29, "ωB97M-V": -0.41}, {"member": "COCl₂", "note": "O* + COCl₂ → O–COCl* + Cl*. HSE06-D3(BJ) is less sure here. Its own record lists a doubt.", "r²SCAN+rVV10": -0.36, "HSE06-D3(BJ)": -0.32, "rev-vdW-DF2": -0.25, "RPBE": 0.31, "ωB97M-V": -0.36}], "agreement": {"margin": 0.03, "all methods but RPBE": {"on_each_member's_sign": {"agree": 3, "disagree": 0}, "on_each_pair's_order": {"agree": 0, "disagree": 0, "too_close_to_tell": 3}}, "all methods": {"on_each_member's_sign": {"agree": 0, "disagree": 3}, "on_each_pair's_order": {"agree": 0, "disagree": 2, "too_close_to_tell": 1}}, "HSE06-D3(BJ) against r²SCAN+rVV10": {"on_each_member's_sign": {"agree": 3, "disagree": 0}, "on_each_pair's_order": {"agree": 0, "disagree": 0, "too_close_to_tell": 3}, "mean_difference": 0.02, "mean_absolute_difference_as_percent_of_the_mean_size": 13.2, "mean_absolute_difference_in_changes_between_members_as_percent_of_their_mean_size": 83.3}, "rev-vdW-DF2 against r²SCAN+rVV10": {"on_each_member's_sign": {"agree": 3, "disagree": 0}, "on_each_pair's_order": {"agree": 2, "disagree": 0, "too_close_to_tell": 1}, "mean_difference": 0.1, "mean_absolute_difference_as_percent_of_the_mean_size": 28.3, "mean_absolute_difference_in_changes_between_members_as_percent_of_their_mean_size": 41.7}, "ωB97M-V against r²SCAN+rVV10": {"on_each_member's_sign": {"agree": 3, "disagree": 0}, "on_each_pair's_order": {"agree": 3, "disagree": 0}, "mean_difference": -0.00333, "mean_absolute_difference_as_percent_of_the_mean_size": 0.9, "mean_absolute_difference_in_changes_between_members_as_percent_of_their_mean_size": 8.3}, "RPBE against r²SCAN+rVV10": {"on_each_member's_sign": {"agree": 0, "disagree": 3}, "on_each_pair's_order": {"agree": 0, "disagree": 2, "too_close_to_tell": 1}, "mean_difference": 0.623, "mean_absolute_difference_as_percent_of_the_mean_size": 176.4, "mean_absolute_difference_in_changes_between_members_as_percent_of_their_mean_size": 166.7}}}, {"quantity": "the reaction energy, in eV", "methods_and_checks": ["A model of a step in thermal atomic layer etching. Materials and reagents are varied systematically, so this pair needn't be a known or workable etch. A star marks what is bound to the surface. Each gas is the one written molecule, though some would condense or form dimers, as those of Al and Ga do strongly. Plane-wave PAW DFT on slabs in the DFT code, with no zero-point terms. A learned potential proposed the structures, r²SCAN+rVV10 converged them, and any other method is a single point on those. This sort of step hasn't been checked against measurements on surfaces. RPBE has no dispersion term, so can put a state that dispersion binds, as it does a large adsorbed molecule, far too high. The methods' agreement is therefore also counted without it. A search with twice the effort and another seed led DFT to a highest saddle or a product over 0.1 eV lower in 8 of 28 repeated cases (by up to 1.19 eV), and to another sort of outcome in 3. On bare oxides alone, it found a lower one in 4 of 7. Products in which the halogen has also taken the site of one of the surface's O weren't sought, so the series leave out the few that turned up. "], "members": [{"member": "CCl₄", "note": "O* + CCl₄ → O–CCl₃* + Cl*. HSE06-D3(BJ) is less sure here. Its own record lists a doubt.", "r²SCAN+rVV10": 0.31, "HSE06-D3(BJ)": 0.27, "rev-vdW-DF2": 0.49, "RPBE": 1.61, "ωB97M-V": 0.48}, {"member": "CH₃COCl", "note": "O* + CH₃COCl → O–CO(CH₃)* + Cl*. HSE06-D3(BJ) is less sure here. Its own record lists a doubt.", "r²SCAN+rVV10": 0.22, "HSE06-D3(BJ)": 0.49, "rev-vdW-DF2": 0.38, "RPBE": 1.58, "ωB97M-V": 0.52}, {"member": "COCl₂", "note": "O* + COCl₂ → O–COCl* + Cl*. HSE06-D3(BJ) is less sure here. Its own record lists a doubt.", "r²SCAN+rVV10": 0.29, "HSE06-D3(BJ)": 0.52, "rev-vdW-DF2": 0.49, "RPBE": 1.62, "ωB97M-V": 0.5}], "agreement": {"margin": 0.03, "all methods but RPBE": {"on_each_member's_sign": {"agree": 3, "disagree": 0}, "on_each_pair's_order": {"agree": 0, "disagree": 1, "too_close_to_tell": 2}}, "all methods": {"on_each_member's_sign": {"agree": 3, "disagree": 0}, "on_each_pair's_order": {"agree": 0, "disagree": 1, "too_close_to_tell": 2}}, "HSE06-D3(BJ) against r²SCAN+rVV10": {"on_each_member's_sign": {"agree": 3, "disagree": 0}, "on_each_pair's_order": {"agree": 0, "disagree": 1, "too_close_to_tell": 2}, "mean_difference": 0.153, "mean_absolute_difference_as_percent_of_the_mean_size": 65.9, "mean_absolute_difference_in_changes_between_members_as_percent_of_their_mean_size": 344.4}, "rev-vdW-DF2 against r²SCAN+rVV10": {"on_each_member's_sign": {"agree": 3, "disagree": 0}, "on_each_pair's_order": {"agree": 2, "disagree": 0, "too_close_to_tell": 1}, "mean_difference": 0.18, "mean_absolute_difference_as_percent_of_the_mean_size": 65.9, "mean_absolute_difference_in_changes_between_members_as_percent_of_their_mean_size": 44.4}, "ωB97M-V against r²SCAN+rVV10": {"on_each_member's_sign": {"agree": 3, "disagree": 0}, "on_each_pair's_order": {"agree": 0, "disagree": 1, "too_close_to_tell": 2}, "mean_difference": 0.227, "mean_absolute_difference_as_percent_of_the_mean_size": 82.9, "mean_absolute_difference_in_changes_between_members_as_percent_of_their_mean_size": 144.4}, "RPBE against r²SCAN+rVV10": {"on_each_member's_sign": {"agree": 3, "disagree": 0}, "on_each_pair's_order": {"agree": 1, "disagree": 0, "too_close_to_tell": 2}, "mean_difference": 1.33, "mean_absolute_difference_as_percent_of_the_mean_size": 486.6, "mean_absolute_difference_in_changes_between_members_as_percent_of_their_mean_size": 66.7}}}]}